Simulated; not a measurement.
{"formula": "LiMn2S4", "space_group": "P2/m", "property": "magnetic ground state among collinear orders", "method": {"name": "r²SCAN", "program": "dft", "known_error": "On metals of V to Ni other than oxides and halides in our tests, it told rightly whether a magnet has a net moment or is an antiferromagnet in 82 of 96, made strong magnets' net moments 14% too large on average, and gave moments to 13 of 22 that have no magnetic order. Its competing phases and elements may have used any of our builds. Put on one zero, their energies agreed within 0.13 meV per atom in nine of ten, but about one magnetic run in fifty ended in another state."}, "notes": ["The moments are spins alone, and a site's is that within a sphere whose radius is about 0.4 of its atom's shortest bond.", "A label such as Mn1 counts that element's sites, in the structure's order.", "Plain r²SCAN's moments in the antiferromagnetic metals that we tested were about right where the measured ones are large, but 1 to 2 μB too high where those are about 2 μB or less. Plain r²SCAN also gives moments, small or large, to many metals that have no magnetic order.", "Without a U, r²SCAN can turn an insulating sulfide or selenide with moments into a metal, as r²SCAN did GaV₄S₈ in our tests, though most such metals had no gap in HSE06 either."], "caution": "Some of these results are doubtful; see the notes after them.", "values": {"magnetic_order": "antiferromagnetic", "kind_of_order_is_decided_in_this_method": true, "net_moment_μB_per_formula_unit": 0.0, "site_moments_μB": {"Mn1": [2.97, -2.97], "Mn2": [3.53, -3.53]}, "list_of_orders": [{"order": "parallel spins", "energy_meV_per_magnetic_atom": 0}, {"order": "the ground state's order (spins opposed in all of the Mn1–Mn1 pairs at 3.43 Å, all of the Mn2–Mn2 pairs at 3.43 Å, half of the Mn1–Mn2 pairs at 3.44 Å and all of the Mn1–Mn1 pairs at 6.12 Å)", "energy_meV_per_magnetic_atom": 5.6}, {"order": "spins opposed in none of the Mn1–Mn1 pairs at 3.43 Å, none of the Mn2–Mn2 pairs at 3.43 Å, all of the Mn1–Mn2 pairs at 3.44 Å and all of the Mn1–Mn1 pairs at 6.12 Å", "energy_meV_per_magnetic_atom": 7.6}]}, "structure": {"cell": {"a": 6.066, "b": 3.38, "c": 6.171, "beta": 93.69}, "sites": [["Li", "1a", 0, 0, 0], ["Mn", "1c", 0, 0, 0.5], ["Mn", "1h", 0.5, 0.5, 0.5], ["S", "2m", 0.3164, 0, 0.2917], ["S", "2n", 0.1612, 0.5, 0.7236]], "relaxed_in": "r²SCAN", "starting_structure": "a guess, made by putting other elements into another crystal's structure, and relaxing or resizing it with learned potentials"}, "ground_state": {"method": "r²SCAN", "program": "dft", "energy_above_hull_meV_per_atom": 24}, "notes_on_the_results": {"notes": ["By their coarse meshes of k-points, the list's energies can be several meV off.", "Spins are opposed in all of the Mn1–Mn1 pairs at 3.38 Å and in all of the Mn2–Mn2 pairs at 3.38 Å. The spins form alternating (1 1 −1) layers, 2.7 Å apart.", "This is the lowest state found from 14 collinear starts. The list's distances and energies, per Mn, are from rougher runs with fewer k-points, on the structure relaxed from parallel spins. With the two compared states relaxed and with the full k-points, this state lies 10.9 meV per Mn below parallel spins. The list leaves out further states, from +8.4 up.", "In its magnetic order, a distortion strains the crystal by up to 0.4%, which is averaged out in the structure that is given."]}}